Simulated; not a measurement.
{"film": "amorphous In–Zn oxide (In:Zn = 1:3)", "defect": "an oxygen vacancy", "series": "Oxygen vacancies in amorphous In–Zn oxide (In:Zn = 1:3), from site to site", "method": "Plane-wave PAW DFT in our DFT code, at the one k-point (¼, ¼, ¼) and at the film's own fixed lattice. r²SCAN found the structures, with the middle of a smooth cutoff at 330 eV in the searches and then at 540 eV. HSE06, DD-PBE0 and HISS are single points at those structures, at 510 eV. DD-PBE0 has 1/ε∞ = 0.252 of exact exchange, by the film's calculated ε∞, and HISS is a double range-separated hybrid. An even number of electrons was relaxed without spin, and then tested for a lower magnetic state in r²SCAN, but in the hybrids only at saddles with a narrow gap. \"HSE06, relaxed\" is no single point, but has each structure converged again in HSE06. At each charge DFT relaxed starting structures about the site, and for a full shell that stayed there a learned potential proposed more. The lowest form at the site was taken, which needn't be the lowest in the cell. Where hops were searched, it then settled, step by step, into any lower minimum that it reaches with its electrons kept, either over less than 0.2 eV or, if that minimum is no hop away, by a way no higher than its lowest hop. Values are for the settled form unless they say otherwise. A vacancy lies at that O site of the perfect film which is left over when all O are matched to those by the least movement, so it can move while trapped electrons stay on some of the same metals. An ionised one often settles at another site, and its main level then includes that move. Annealing, which wasn't done, would let an ionised one find lower sites and the glass close up further about it, and so raise its levels. A hop moves an O or H by over 1.5 Å to another site, or changes what an H is bonded to. It keeps any trapped electrons at every minimum and saddle on its way, and in r²SCAN has a barrier back of at least 0.15 eV. Its barrier is r²SCAN's highest saddle over the start, with no zero-point energy or correction for images. Where it has several, those within 0.1 eV of that one were tested too, and some lower ones, as where its prefactor is large. Its rate adds the waiting time over any of them that lengthens the wait by a quarter or more in some method. An untested one may still be the slowest. A rate is along that one way, and counts no time in any minimum but the start. A hop's end may fall further. A single hop may be undone, so these aren't the activation energies of diffusion. Climbing-image nudged elastic bands (NEBs) ran towards the likeliest neighbouring minima. A saddle was sought at each hump, and any that converged was relaxed down both sides, until saddles, or NEBs with no hump, joined the two ends, or a few rounds had run. The lowest hops found are given, with each sort of end in turn. Rates are from harmonic transition-state theory with quantum modes and no thermal expansion, times Skodje and Truhlar's tunnelling factor for a parabolic barrier. A prefactor is one saddle's rate divided by exp(−barrier/kT), so it includes the zero-point energy, which the barrier leaves out. Every method's rate has r²SCAN's prefactor, in which any other mode within 15 cm⁻¹ of zero counts as 15. The modes are the whole cell's, at the lower cutoff. Structures and charges are r²SCAN's. In, Ga and Zn count as bonded to O within 2.65, 2.35 and 2.5 Å, and to H within 2.45, 2.2 and 2.25. A bond to O is broken or made if it passes that by 0.15 Å on both sides. Coordinates are in Å from the O, the vacant site, the H or the middle of two H.", "film's_making": "The film is modelled by 7 cubic, periodic and stoichiometric cells of 153 atoms, with no surface and no hydrogen of their own. A learned potential cooled each from a melt, at 30 K/ps from 1,900 to 700 K, at no pressure. Most compositions were cooled more slowly, but those like this one then tend to crystallise. 3 more of this film's cells were dropped for beginning to crystallise. r²SCAN relaxed the cells to zero pressure, though a cube keeps a shear stress of about 1 GPa, and aged them: it put a vacancy (neutral, and +2) or a proton at each O, or a hydride beside each metal atom, relaxed, undid that and relaxed again, and kept any form that was over 0.04 eV lower with no O–O or metal–metal bond. A wider search can still find lower ones. A sputtered or ALD film isn't made so, and its structure may differ.", "known_errors": "At 34 sites r²SCAN's search was repeated with twice the effort and another seed. Of their 50 lowest barriers, 37 stayed within 0.05 eV. The rest moved by a median of 24%, and three several-fold, mostly as the defect began in another form. At the full cutoff and with opposite finite differences, 12 hops' r²SCAN prefactors moved by 0.08 of a decade (root mean square; 20%), but the harmonic approximation itself wasn't tested. Converged again in cells eight times as large, in r²SCAN at the lower cutoff, 61 barriers moved by 0.10 eV (root mean square; 12% of their mean), and most where the defect rearranges the film widely. Nine more had saddles whose filled level lay over r²SCAN's conduction edge or within 0.3 eV of it, and at least four of those ionised. Even with their electrons kept at the defect, the nine fell by 25% on average (17% in HSE06 at those structures), and two by over 75%. At the same structures, 31 r²SCAN barriers differed in VASP by 0.05 eV (root mean square; 6%). Against the RPA at the same structures, 36 barriers of defects with H were on average 12% lower in r²SCAN, and 7 to 8% in HSE06 and DD-PBE0, while HISS's scattered by 12%. For 24 of bare vacancies, the root mean square difference was 5% in HSE06 and DD-PBE0, 10% in r²SCAN and 14% in HISS. ", "lab_check": "We found no measured barrier or rate that is known to be this defect's, so these values are unchecked. Models of films' anneals and transistors' drift that were built on like calculations have missed their tests against measurements.", "cell": {"atoms": "In18 Zn54 O81", "side_Å": 12.42, "film's_density_g/cm³": 6.03}, "site": "cell 7, site 83 (InZn3), an O that was chosen at random, apart from its cell's others", "charges": [{"charge": "+2", "start": {"vacant_O_site_in_the_perfect_film": {"its_metals_(and_how_many_O_each_has)": "Zn at 1.95 Å (4 O), Zn at 2.02 Å (4 O), Zn at 2.10 Å (4 O), In at 2.14 Å (5 O)", "Bader_charge_e": -1.31, "electron's_potential_energy_over_the_mean_at_O_eV": 0.35}}, "search": "10 relaxations at neighbouring places, 15 NEBs and 16 saddles", "hops": [{"hop": "the vacancy moves", "saddles_on_the_way": 4, "at_the_highest": "a rearrangement on the way", "film's_change": {"furthest_move": "O by 2.76 Å", "move_over_0.5_Å": "3 O and 4 Zn", "bonds_broken": "2 In–O and 4 Zn–O", "bonds_made": "2 In–O and 3 Zn–O"}, "saddle": {"its_unstable_mode_moves_most": "O", "moving_O's_metals": "Zn at 1.96 Å (4 O), Zn at 1.97 Å (4 O), In at 2.28 Å (5 O), Zn at 2.45 Å (4 O)", "atoms_within_3.5_Å_of_the_moving_O_xyz": "O 0.00 0.00 0.00; Zn 0.94 -1.72 -0.06; Zn 0.23 1.92 -0.38; In -2.24 0.27 -0.27; Zn 1.21 0.61 2.04; O -0.02 -2.24 1.70; O 0.66 2.37 1.49; O -2.20 0.49 1.80; O 1.62 1.86 -1.66; O -1.78 2.39 -0.50; O 0.05 -2.83 -1.45; Zn 0.52 1.07 -2.98; Zn -1.50 -1.02 2.74; O -2.57 -1.21 -1.70; Zn -1.17 2.38 2.12; Zn -1.04 -1.83 -2.73; O 0.19 -0.16 3.48", "imaginary_wavenumber_cm⁻¹": 90}, "end": {"metals_about_the_emptied_site": "InZn3"}, "end_over_the_start_eV": {"r²SCAN": 0.39, "HSE06": 0.56, "DD-PBE0": 0.56, "HISS": 0.8}, "barrier_eV": {"r²SCAN": 0.72, "HSE06": 0.87, "DD-PBE0": 0.88, "HISS": 1.11, "HSE06, relaxed": 0.86}, "barrier's_range_across_methods": {"eV": 0.39, "percent_of_their_mean": 44}, "zero-point_change_eV": -0.08, "other_saddles_that_slow_it": [{"over_r²SCAN's_highest_eV": {"r²SCAN": 0.0, "HSE06": -0.04, "DD-PBE0": -0.04, "HISS": -0.07}, "imaginary_wavenumber_cm⁻¹": 32, "zero-point_change_eV": -0.06, "prefactor_THz": {"100 °C": 22.0, "250 °C": 18.0, "400 °C": 16.0}}, {"over_r²SCAN's_highest_eV": {"r²SCAN": -0.03, "HSE06": -0.1, "DD-PBE0": -0.1, "HISS": -0.19}, "imaginary_wavenumber_cm⁻¹": 124, "zero-point_change_eV": -0.05, "prefactor_THz": {"100 °C": 67.0, "250 °C": 58.0, "400 °C": 54.0}}], "rates": {"100 °C": {"prefactor_THz": 55.0, "log10_of_the_rate_per_second": {"r²SCAN": 3.4, "HSE06": 1.7, "DD-PBE0": 1.6, "HISS": -1.4, "HSE06, relaxed": 1.8}, "range_in_decades": 4.8}, "250 °C": {"prefactor_THz": 41.0, "log10_of_the_rate_per_second": {"r²SCAN": 6.1, "HSE06": 4.9, "DD-PBE0": 4.8, "HISS": 2.7, "HSE06, relaxed": 5.0}, "range_in_decades": 3.4}, "400 °C": {"prefactor_THz": 36.0, "log10_of_the_rate_per_second": {"r²SCAN": 7.6, "HSE06": 6.7, "DD-PBE0": 6.6, "HISS": 5.0, "HSE06, relaxed": 6.7}, "range_in_decades": 2.6}}, "notes": ["At the end, relaxing in HSE06 led to another structure, with a move of 0.8 Å, so that has no value.", "Its rates count the other saddles given too, while the barrier and the prefactor beside them are those of r²SCAN's highest alone. A height over it is from single points at both saddles, as the search left them, with spin tested only at a narrow gap. Relaxed HSE06 takes HSE06's."]}, {"hop": "the vacancy moves", "saddles_on_the_way": 3, "at_the_highest": "a rearrangement on the way", "film's_change": {"furthest_move": "O by 2.36 Å", "move_over_0.5_Å": "2 O and 3 Zn", "bonds_broken": "2 In–O and 4 Zn–O", "bonds_made": "2 Zn–O"}, "saddle": {"its_unstable_mode_moves_most": "O", "moving_O's_metals": "Zn at 1.96 Å (3 O), In at 2.01 Å (4 O), Zn at 2.04 Å (4 O)", "atoms_within_3.5_Å_of_the_moving_O_xyz": "O 0.00 0.00 0.00; Zn 0.35 -1.54 -1.16; In -1.50 0.83 1.05; Zn 1.09 1.19 -1.24; O 0.96 -0.31 -2.50; O 1.21 -2.73 0.06; Zn 2.29 1.46 1.35; O -1.13 2.84 0.84; O -0.22 2.21 -2.27; Zn -0.83 0.49 -3.05; Zn 2.29 -1.76 1.48; O 2.68 1.80 -0.40; O -1.04 0.75 3.05", "imaginary_wavenumber_cm⁻¹": 66}, "end": {"metals_about_the_emptied_site": "In2Zn2"}, "end_over_the_start_eV": {"r²SCAN": 0.46, "HSE06": 0.49, "DD-PBE0": 0.5, "HISS": 0.52, "HSE06, relaxed": 0.48}, "barrier_eV": {"r²SCAN": 0.8, "HSE06": 0.82, "DD-PBE0": 0.83, "HISS": 0.88, "HSE06, relaxed": 0.81}, "barrier's_range_across_methods": {"eV": 0.08, "percent_of_their_mean": 9}, "zero-point_change_eV": -0.01, "other_saddles_that_slow_it": [{"over_r²SCAN's_highest_eV": {"r²SCAN": -0.03, "HSE06": 0.01, "DD-PBE0": 0.01, "HISS": 0.07}, "imaginary_wavenumber_cm⁻¹": 117, "zero-point_change_eV": -0.05, "prefactor_THz": {"100 °C": 90.0, "250 °C": 81.0, "400 °C": 77.0}}], "rates": {"100 °C": {"prefactor_THz": 22.0, "log10_of_the_rate_per_second": {"r²SCAN": 2.4, "HSE06": 2.1, "DD-PBE0": 2.0, "HISS": 0.9, "HSE06, relaxed": 2.3}, "range_in_decades": 1.5}, "250 °C": {"prefactor_THz": 22.0, "log10_of_the_rate_per_second": {"r²SCAN": 5.5, "HSE06": 5.3, "DD-PBE0": 5.2, "HISS": 4.5, "HSE06, relaxed": 5.4}, "range_in_decades": 1.0}, "400 °C": {"prefactor_THz": 22.0, "log10_of_the_rate_per_second": {"r²SCAN": 7.3, "HSE06": 7.0, "DD-PBE0": 7.0, "HISS": 6.5, "HSE06, relaxed": 7.2}, "range_in_decades": 0.8}}, "notes": ["Its rates count the other saddle given too, while the barrier and the prefactor beside them are those of r²SCAN's highest alone. A height over it is from single points at both saddles, as the search left them, with spin tested only at a narrow gap. Relaxed HSE06 takes HSE06's."]}, {"hop": "the vacancy moves", "saddles_on_the_way": 2, "at_the_highest": "a rearrangement on the way", "film's_change": {"furthest_move": "O by 2.61 Å", "move_over_0.5_Å": "3 O and 4 Zn", "bonds_broken": "1 In–O and 6 Zn–O", "bonds_made": "6 Zn–O"}, "saddle": {"its_unstable_mode_moves_most": "O", "moving_O's_metals": "Zn at 1.97 Å (4 O), In at 2.02 Å (4 O), Zn at 2.04 Å (5 O)", "atoms_within_3.5_Å_of_the_moving_O_xyz": "O 0.00 0.00 0.00; Zn 1.71 0.27 0.94; In -1.78 -0.66 0.71; Zn 1.01 0.23 -1.75; O 2.53 0.77 -0.71; Zn -0.09 -2.50 -1.23; O -0.53 0.96 -2.74; O -1.89 -2.24 -0.64; Zn -1.57 2.00 -1.61; O -1.38 -0.43 2.71; O 0.70 -1.50 -2.65; O 1.58 1.28 2.62; Zn -0.29 1.38 3.05", "imaginary_wavenumber_cm⁻¹": 103}, "end": {"metals_about_the_emptied_site": "InZn3"}, "end_over_the_start_eV": {"r²SCAN": 0.78, "HSE06": 0.84, "DD-PBE0": 0.84, "HISS": 0.89, "HSE06, relaxed": 0.84}, "barrier_eV": {"r²SCAN": 0.96, "HSE06": 1.02, "DD-PBE0": 1.02, "HISS": 1.06, "HSE06, relaxed": 1.02}, "barrier's_range_across_methods": {"eV": 0.1, "percent_of_their_mean": 10}, "zero-point_change_eV": -0.02, "rates": {"100 °C": {"prefactor_THz": 21.0, "log10_of_the_rate_per_second": {"r²SCAN": 0.3, "HSE06": -0.4, "DD-PBE0": -0.5, "HISS": -1.0, "HSE06, relaxed": -0.5}, "range_in_decades": 1.4}, "250 °C": {"prefactor_THz": 21.0, "log10_of_the_rate_per_second": {"r²SCAN": 4.1, "HSE06": 3.5, "DD-PBE0": 3.5, "HISS": 3.1, "HSE06, relaxed": 3.5}, "range_in_decades": 1.0}, "400 °C": {"prefactor_THz": 20.0, "log10_of_the_rate_per_second": {"r²SCAN": 6.1, "HSE06": 5.7, "DD-PBE0": 5.7, "HISS": 5.4, "HSE06, relaxed": 5.7}, "range_in_decades": 0.8}}}]}, {"charge": "0", "start": {"vacant_O_site_in_the_perfect_film": {"its_metals_(and_how_many_O_each_has)": "Zn at 1.95 Å (4 O), Zn at 2.02 Å (4 O), Zn at 2.10 Å (4 O), In at 2.14 Å (5 O)", "Bader_charge_e": -1.31, "electron's_potential_energy_over_the_mean_at_O_eV": 0.35}, "trapped_electrons": {"of_the_highest_filled_level": "Zn with 3 O has 16% (and gains 0.43 e), Zn with 3 O has 14% (and gains 0.43 e), In with 4 O has 6% (and gains 0.25 e)", "closest_of_those_metals": "Zn–Zn at 2.80 Å, against 3.76 in the perfect film"}}, "search": "11 relaxations at neighbouring places, 11 NEBs and 14 saddles", "ionising": "It can give electrons to the conduction band. In r²SCAN the lowest such way found has its top 0.07 eV over the start. That is only an upper bound, and has no rate, since the band lies well over its true edge at this k-point.", "hops": "None with a converged saddle and its electrons trapped all the way was found within about 3.5 eV, which doesn't show that there is none."}], "note_on_the_runs": "A run of rough relaxations has up to four, with the time of all and the steps of the longest.", "run_times": ["rough r²SCAN relaxations of a search, in our DFT code, 6 runs (152 atoms): 175 to 393 s each on 8 vCPUs (AMD EPYC).", "rough r²SCAN bands, with their saddles and descents, in our DFT code, 26 runs (152 atoms): 212 to 1,424 s each on 8 vCPUs (AMD EPYC, Intel Xeon).", "r²SCAN saddle search and single point, in our DFT code, 4 runs (152 atoms): 244 to 456 s each on 8 vCPUs (AMD EPYC).", "single points in HSE06, DD-PBE0, HISS, with the search for lower states, in our DFT code, 6 runs (152 atoms): 32 to 39 s each on one H200.", "HSE06 saddle search and single point, in our DFT code, 3 runs (152 atoms): 22 to 24 s each on one H200.", "r²SCAN relaxation and single point, in our DFT code, 3 runs (152 atoms): 258 to 339 s each on 8 vCPUs (AMD EPYC).", "HSE06 relaxation and single point, in our DFT code, 3 runs (152 atoms): 17 to 19 s each on one H200.", "the whole cell's rough r²SCAN force constants, by finite differences, in our DFT code, 4 runs (152 atoms): 124 to 169 s each on one H200.", "the whole cell's rough r²SCAN force constants, by finite differences, in our DFT code, 3 runs (152 atoms): 134 to 162 s each on one H100.", "single points in r²SCAN, HSE06, DD-PBE0, HISS, with the search for lower states, in our DFT code, 5 runs (152 atoms): 35 to 62 s each on one H100."]}